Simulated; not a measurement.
{"film": "amorphous InGaZnO₄", "defect": "one F in place of an O", "series": "F atoms in place of O in amorphous InGaZnO₄, from site to site", "method": "Plane-wave PAW DFT in our DFT code, at the one k-point (¼, ¼, ¼) and at the film's own fixed lattice. r²SCAN found the structures, with the middle of a smooth cutoff at 330 eV in the searches and then at 540 eV. HSE06, DD-PBE0 and HISS are single points at those structures, at 510 eV. DD-PBE0 has 1/ε∞ = 0.276 of exact exchange, by the film's calculated ε∞, and HISS is a double range-separated hybrid. An even number of electrons was relaxed without spin, and then tested for a lower magnetic state in r²SCAN, but not in the hybrids. \"HSE06, relaxed\" is no single point, but has each structure converged again in HSE06. At each charge DFT relaxed starting structures about the site. Where a first round of those gave a form of the wanted sort, with an even number of electrons, a learned potential proposed more. The lowest form of that sort was taken, which needn't be the lowest in the cell. Where hops were searched, it then settled, step by step, into any lower minimum that it reaches with its charge kept, either over less than 0.2 eV or, if that minimum is no hop away, by a way no higher than its lowest hop. The film wasn't annealed about it. At +1 it's the ion F⁻ at the chosen O's site, or within 2.5 Å of it. At −1, r²SCAN searched for a form that traps two further electrons on metals, of which one lies within 4.2 Å of that site or of the ion. Where there is none, or the level (+1/−1) lies over the conduction edge, it's a shallow donor as far as this search shows, and any such trap is at most metastable. Its starts had the ion at or beside its site, so that form and level are for an ion that has had no time to diffuse away. Parting into a neutral vacancy and a distant ion is often lower, and is estimated apart, where both were calculated. That adds the vacancy's formation energy to that of the added ion that is its cell's lowest in r²SCAN, with no interaction or barrier. Charge 0 wasn't searched, since all three traps of one electron that we tested gave it to the band in a larger cell. A hop moves the defect by over 1.5 Å, or changes which anions are bonded to each other. It keeps its charge all the way, and in r²SCAN has a barrier back of at least 0.15 eV. Ways on which the charge leaves for a band weren't aimed at, and don't count. A move of under 2.5 Å counts only if the ion both loses a metal and gains one. Changing places with an O was hardly searched. A hop may only cross the void that it's in, and leaving that can take several times as much, so the lowest doesn't show how mobile it is. Its hops were aimed at places between the film's atoms. Most leave its own site vacant, though an O may move in. Those by way of a second vacancy, which may be far lower, weren't searched. A hop's barrier is r²SCAN's highest saddle over the start, with no zero-point energy or correction for images. Where it has several, those within 0.1 eV of that one were tested too, and some lower ones, as where its prefactor is large. Its rate adds the waiting time over any of them that lengthens the wait by a quarter or more in some method. An untested one may still be the slowest. A rate is along that one way, and counts no time in any minimum but the start. A hop's end may fall further. A single hop may be undone, so these aren't the activation energies of diffusion. Climbing-image nudged elastic bands (NEBs) ran towards the likeliest neighbouring minima. A saddle was sought at each hump, and any that converged was relaxed down both sides, until saddles, or NEBs with no hump, joined the two ends, or a few rounds had run. The lowest hops found are given, with each sort of end in turn. Rates are from harmonic transition-state theory with quantum modes and no thermal expansion, times Skodje and Truhlar's tunnelling factor for a parabolic barrier. A prefactor is one saddle's rate divided by exp(−barrier/kT), so it includes the zero-point energy, which the barrier leaves out. Every method's rate has r²SCAN's prefactor, in which any other mode within 15 cm⁻¹ of zero counts as 15. The modes are the whole cell's, at the lower cutoff. Structures and charges are r²SCAN's. A way that was still unjoined after a few rounds of NEBs was dropped, unless those put it under every joined hop, in which case more were run. In, Ga and Zn count as bonded to O, F or N within 2.65, 2.35 and 2.5 Å, and to Cl within 0.35 more. Two anions are bonded within 2.1 Å, or 2.3 with Cl. A metal's count of O leaves out an added O₂. Its bond to O is broken or made if it passes that length by 0.15 Å on both sides.", "film's_making": "The film is modelled by 8 cubic, periodic and stoichiometric cells of 168 atoms, with no surface and no hydrogen of their own. A learned potential cooled each from a melt, at 10 K/ps from 1,900 to 700 K, at no pressure. r²SCAN relaxed the cells to zero pressure, though a cube keeps a shear stress of about 1 GPa, and aged them: it put a vacancy (neutral, and +2) or a proton at each O, or a hydride beside each metal atom, relaxed, undid that and relaxed again, and kept any form that was over 0.04 eV lower with no O–O or metal–metal bond. A wider search can still find lower ones. A sputtered or ALD film isn't made so, and its structure may differ.", "known_errors": "At 14 sites of seven such defects in two compositions, r²SCAN's search was repeated with about twice the starts and paths. Two, of F and Cl in an O's place, found lower starts and hadn't ended. Of the others' 14 lowest barriers, eight stayed within 0.05 eV, and six fell, by 3 to 23%, so a lower hop is often missed. Converged again in cells four times as large, in r²SCAN at the lower cutoff, 13 barriers moved by 0.06 eV (root mean square; 4% of their mean), and one of them by about 20%. Another, which moves 26 atoms, didn't converge there. At the same structures, 94 r²SCAN barriers, none of them O₂'s, differed in VASP by 0.05 eV (root mean square; 4% of their mean), and the oxide ion's by 9%. Against the RPA at the same structures, 131 barriers of F, Cl, N₂ and the oxide ion differed by 8% in r²SCAN, 4% in HSE06, 5% in DD-PBE0 and 14% in HISS (root mean squares, over their mean of 1.3 eV). These defects' prefactors weren't tested, and nor was the harmonic approximation.", "lab_check": "We know of no measured barrier or rate that is surely this defect's, so these values are unchecked.", "cell": {"atoms": "In24 Ga24 Zn24 O96", "side_Å": 12.93, "film's_density_g/cm³": 5.84}, "site": "cell 2, site 164 (InGaZn), an O that was chosen at random, apart from its cell's others", "charges": [{"charge": "+1", "start": {"it_is": "a fluoride ion", "its_anions": [{"atom": "F", "its_metals_(and_how_many_O_each_has)": "Ga at 1.90 Å (3 O), Zn at 2.21 Å (3 O), In at 2.53 Å (5 O)", "Bader_charge_e": -0.79}]}, "search": "18 relaxations at neighbouring places, 16 NEBs and 15 saddles, some of which may be the same", "hops": [{"hop": "F moves to another place", "its_move_Å": 2.62, "its_metals": {"kept": "none", "lost": "InGaZn", "gained": "In2"}, "from_its_site_at_the_start_and_the_end_Å": [0.2, 2.7], "an_O_ends_within_1_Å_of_where_it_was": false, "saddles_on_the_way": 2, "film's_change": {"furthest_move": "F by 2.62 Å", "move_over_0.5_Å": "1 F, 4 O, 1 Zn and 1 Ga", "bonds_broken": "2 In–O, 1 Ga–O and 1 Zn–O", "bonds_made": "2 In–O, 2 Ga–O and 2 Zn–O"}, "saddle": {"its_unstable_mode_moves_most": "F", "its_anions": [{"atom": "F", "its_metals_(and_how_many_O_each_has)": "In at 2.08 Å (4 O)", "Bader_charge_e": -0.8}], "atoms_within_3.5_Å_of_the_moving_F_xyz": "F 0.00 0.00 0.00; In -1.08 0.06 1.77; O 1.85 1.94 0.16; O -2.34 -1.30 0.83; In -0.24 2.87 0.05; O 1.05 0.85 -2.56; O 0.08 1.76 2.33; Ga 0.14 -0.67 -2.90; O -0.02 -1.58 2.55; Zn 2.54 0.94 -1.32; O -1.64 -0.70 -2.45; Ga 1.93 1.54 1.96; O -2.07 2.20 -0.90; In -0.55 -3.06 1.14", "imaginary_wavenumber_cm⁻¹": 94}, "end": {"it_is": "a fluoride ion", "its_anions": [{"atom": "F", "its_metals_(and_how_many_O_each_has)": "In at 2.07 Å (4 O), In at 2.15 Å (5 O)", "Bader_charge_e": -0.77}]}, "end_over_the_start_eV": {"r²SCAN": 1.07, "HSE06": 1.1, "DD-PBE0": 1.09, "HISS": 1.09}, "barrier_eV": {"r²SCAN": 1.29, "HSE06": 1.34, "DD-PBE0": 1.34, "HISS": 1.38, "HSE06, relaxed": 1.35}, "barrier's_range_across_methods": {"eV": 0.09, "percent_of_their_mean": 7}, "zero-point_change_eV": 0.0, "rates": {"100 °C": {"prefactor_THz": 18.0, "log10_of_the_rate_per_second": {"r²SCAN": -4.2, "HSE06": -4.9, "DD-PBE0": -4.9, "HISS": -5.4, "HSE06, relaxed": -4.9}, "range_in_decades": 1.2}, "250 °C": {"prefactor_THz": 19.0, "log10_of_the_rate_per_second": {"r²SCAN": 0.9, "HSE06": 0.4, "DD-PBE0": 0.3, "HISS": 0.0, "HSE06, relaxed": 0.3}, "range_in_decades": 0.9}, "400 °C": {"prefactor_THz": 20.0, "log10_of_the_rate_per_second": {"r²SCAN": 3.6, "HSE06": 3.3, "DD-PBE0": 3.2, "HISS": 3.0, "HSE06, relaxed": 3.2}, "range_in_decades": 0.7}}, "notes": ["At the end, relaxing in HSE06 led to another structure, with a move of 0.6 Å, so that has no value."]}], "barriers_of_the_other_hops_that_were_found,_in_r²SCAN_at_the_lower_cutoff_eV": [1.54, 2.18, 2.4, 2.68]}], "note_on_the_runs": "A run of rough relaxations has up to four, with the time of all and the steps of the longest.", "run_times": ["rough r²SCAN relaxations of a search, in our DFT code, 5 runs (168 atoms): 619 to 1,202 s each on 4 vCPUs (Intel Xeon).", "rough r²SCAN bands, with their saddles and descents, in our DFT code, 16 runs (168 atoms): 477 to 5,244 s each on 4 vCPUs (AMD EPYC, Intel Xeon).", "r²SCAN saddle search and single point, in our DFT code (168 atoms): 613 s on 8 vCPUs (Intel Xeon).", "single points in HSE06, DD-PBE0, HISS, with the search for lower states, in our DFT code, 2 runs (168 atoms): 59 to 60 s each on one H100.", "HSE06 saddle search and single point, in our DFT code (168 atoms): 37 s on one H100.", "r²SCAN relaxation and single point, in our DFT code (168 atoms): 478 s on 8 vCPUs (Intel Xeon).", "HSE06 relaxation and single point, in our DFT code (168 atoms): 25 s on one H100.", "the whole cell's rough r²SCAN force constants, by finite differences, in our DFT code, 2 runs (168 atoms): 206 to 214 s each on one H100."]}